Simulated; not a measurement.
{"title": "The binding of Ge–O pairs in NiSi", "host": {"structure": "MnP type", "space_group": "Pnma (62)", "sites_in_the_supercell": 96, "its_shortest_side_Å": 11.1}, "method": "Plane-wave PAW DFT in VASP 6.6.1, at 0 K and with no zero-point energy, in one periodic supercell of the ideal crystal. The learned potential PET-MAD proposed starts, and r²SCAN relaxed them. PBEsol and RPBE are single points on those structures, scaled to each one's own volume, and might themselves prefer others. All three share r²SCAN's corrections for a denser k-mesh and for elastic images. Relaxations were at a fixed lattice, at 420 eV on a 3×3×3 Γ-centred mesh. The pairs' began shaken, and any symmetry that they nearly ended with was then made exact. The guests' values are from final single points at 500 eV, on a 4×4×4 shifted mesh, with Gaussian smearing of 0.2 eV extrapolated to none. The denser mesh is 6×6×6 shifted, with r²SCAN's density held, so VASP warns of its stress and forces, which aren't used. The ratios of the host's axes are r²SCAN's in our DFT code, another code. The potential relaxed 29 placings of the pair, and r²SCAN 4 of those: the nearest few, and the potential's lowest. So a lower form, or a bound one further apart, can have been missed. Sites are compared without the correction for images, in the limit where the host is rich in Si, and another composition can favour another site. No run with a guest had spin.", "definitions": "A binding energy is the total energy of the two lone guests' cells, less that of the pair's cell and the perfect one, so it's positive where they attract. It's corrected for each cell's elastic energy with its periodic images, by point dipoles in an anisotropic continuum, from r²SCAN's stresses and stiffness in all three methods. Each guest is on the site that r²SCAN found lowest for it alone, of those listed as tried, and may shift in a pair. Only the lowest place of each sort is given, and another, such as a second kind of void, can lie within 0.03 eV. The host lacks only the atoms that the guests replace. No further vacancy, antisite or third guest takes part, and nothing precipitates, though any of those may lie far lower. Spins are collinear, with no spin–orbit coupling. A relaxation volume is that by which the free crystal would swell, and a moment is that in the atom's own sphere. A guest's neighbours are the host's atoms up to 0.35 Å beyond its nearest. A lone guest's offset of under 0.1 Å from its site may only be left from a shaken start.", "lab_check": "Pairs in compounds haven't been checked against measurements.", "known_errors": "The cell's size is probably the largest error. Going from 108 to 256 atoms moved r²SCAN's binding energy of the closest pair by 0.004 eV (2%) for Al–Al in Cu and 0.005 (10%) for Cu–Cu in Al, but by 0.08 (48%) for Ti–O in Al, whose greatest fell by 0.06 (60%). So one of under about 0.1 eV may be the cell's, even where the methods agree. Relaxing at the coarser settings can leave 0.02 eV, which is 20% of a weak binding of 0.1 eV. In five cases, denser meshes moved r²SCAN's by up to 0.024 eV (at most 14% of a case's largest), and the other two methods', with the shared correction, by up to 0.04 (at most 42%). In two, a higher cutoff with harder datasets moved them by up to 0.008 eV (5%). Those tests moved a lone guest's relaxation volume by up to 1.3 Å³ (20%). A harder search with the same potential, from another seed, found no lower pair in 6 of 6 cases. All these tests were in Al or Cu, but for one of the self-consistent mesh in Mo. Halving the smearing moves a binding energy by 0.005 eV on average (5% of a weak one), and by up to 0.025. No second code has repeated these values.", "host's_volume_per_atom_Å³": {"r²SCAN": 11.9, "PBEsol": 11.84, "RPBE": 12.47}, "lone_guests_in_r²SCAN": {"Ge": {"site": "in place of Si", "other_sites_tried_eV_above_it": {"in place of Ni": 2.34, "started between the sites, but a host atom then left its own site": 3.19}, "neighbours_Å": "1 Ni at 2.31, 2 Ni at 2.35, 2 Ni at 2.42, 1 Ni at 2.43", "off_its_site_Å": 0.03, "Bader_charge": 0.23, "relaxation_volume_Å³": 2.8, "principal_elastic_dipoles_eV": [3.0, 3.0, 3.3]}, "O": {"site": "off-centre in a vacancy of Ni", "other_sites_tried_eV_above_it": {"off-centre in a vacancy of Si": 1.65, "between the sites": 0.95}, "neighbours_Å": "1 Si at 1.74, 2 Si at 1.80", "off_its_site_Å": 1.14, "Bader_charge": -1.73, "relaxation_volume_Å³": 2.4, "principal_elastic_dipoles_eV": [-4.1, 2.2, 7.2]}}, "pairs": [{"distance_Å": 2.86, "binding_energy_eV": {"r²SCAN": 0.172, "PBEsol": 0.182, "RPBE": 0.181}, "of_which_the_corrections_eV": {"for_images": 0.002, "to_the_densest_mesh": 0.0}, "r²SCAN": {"their_sites'_distance_Å": 2.39, "shared_neighbours": 0, "change_in_relaxation_volume_Å³": -0.5, "host's_largest_move_Å": 0.32, "Ge": {"neighbours_Å": "1 Ni at 2.32, 1 Ni at 2.36, 1 Ni at 2.38, 1 Ni at 2.40, 1 Ni at 2.42, 1 Si at 2.65", "off_its_site_Å": 0.08, "Bader_charge": 0.27}, "O": {"neighbours_Å": "1 Si at 1.74, 2 Si at 1.80", "off_its_site_Å": 1.15, "Bader_charge": -1.73}}}, {"distance_Å": 2.95, "binding_energy_eV": {"r²SCAN": 0.277, "PBEsol": 0.27, "RPBE": 0.278}, "of_which_the_corrections_eV": {"for_images": -0.004, "to_the_densest_mesh": -0.001}, "r²SCAN": {"their_sites'_distance_Å": 2.26, "shared_neighbours": 0, "change_in_relaxation_volume_Å³": -0.4, "host's_largest_move_Å": 0.31, "Ge": {"neighbours_Å": "2 Ni at 2.40, 1 Ni at 2.41, 2 Ni at 2.44, 2 Si at 2.74", "off_its_site_Å": 0.17, "Bader_charge": 0.22}, "O": {"neighbours_Å": "1 Si at 1.74, 2 Si at 1.80", "off_its_site_Å": 1.15, "Bader_charge": -1.73}}}, {"distance_Å": 4.56, "binding_energy_eV": {"r²SCAN": -0.021, "PBEsol": -0.018, "RPBE": -0.02}, "of_which_the_corrections_eV": {"for_images": -0.006, "to_the_densest_mesh": -0.001}, "r²SCAN": {"their_sites'_distance_Å": 3.48, "shared_neighbours": 0, "change_in_relaxation_volume_Å³": -0.1, "host's_largest_move_Å": 0.32, "Ge": {"neighbours_Å": "1 Ni at 2.33, 2 Ni at 2.34, 2 Ni at 2.41, 1 Ni at 2.43", "off_its_site_Å": 0.06, "Bader_charge": 0.24}, "O": {"neighbours_Å": "1 Si at 1.74, 2 Si at 1.80", "off_its_site_Å": 1.14, "Bader_charge": -1.73}}}, {"distance_Å": 4.58, "binding_energy_eV": {"r²SCAN": 0.008, "PBEsol": 0.006, "RPBE": 0.009}, "of_which_the_corrections_eV": {"for_images": 0.004, "to_the_densest_mesh": 0.0}, "r²SCAN": {"their_sites'_distance_Å": 4.04, "shared_neighbours": 0, "change_in_relaxation_volume_Å³": 0.0, "host's_largest_move_Å": 0.32, "Ge": {"neighbours_Å": "1 Ni at 2.32, 1 Ni at 2.35, 1 Ni at 2.36, 1 Ni at 2.40, 2 Ni at 2.43", "off_its_site_Å": 0.05, "Bader_charge": 0.24}, "O": {"neighbours_Å": "1 Si at 1.74, 1 Si at 1.79, 1 Si at 1.80", "off_its_site_Å": 1.15, "Bader_charge": -1.73}}}], "greatest_binding_energy_of_these_eV": {"r²SCAN": 0.277, "PBEsol": 0.27, "RPBE": 0.278}, "the_methods'_agreement": {"r²SCAN's_lowest_form_within_0.15_Å_of_the_closest": "attracts in r²SCAN, PBEsol and RPBE", "each_method's_lowest_form": "attracts in r²SCAN, PBEsol and RPBE", "methods_that_prefer_another_form_than_r²SCAN's_by_over_0.02_eV": "none"}, "pairing_constant": {"about": "The number of pairs over the product of the lone guests' numbers, all three counted per host atom, in a dilute solution at equilibrium. It's summed over the listed forms that bind, each by its number of orientations, and has no vibrational or magnetic entropy, so it's good only to an order of magnitude at best. It's less sure where a lone guest rattles on its site, as F does in Cu, whose 24 orientations could as well count as one. The guests may not move fast enough to reach it.", "log10_at_100_°C": {"r²SCAN": 4.1, "PBEsol": 4.0, "RPBE": 4.1}, "log10_at_400_°C": {"r²SCAN": 2.5, "PBEsol": 2.5, "RPBE": 2.5}}, "atoms_near_r²SCAN's_lowest_pair_Å": "Ge 0.00 0.00 0.00; O 1.45 0.00 -2.57; Si 2.60 0.00 -3.87; Si 0.54 1.55 -2.67; Si 0.54 -1.55 -2.67; Ni 1.49 1.74 0.72; Ni 1.49 -1.74 0.72; Ni -1.19 0.00 -2.10; Ni -1.10 1.68 1.38; Ni -1.10 -1.68 1.38; Si -2.01 1.68 -0.82; Si -2.01 -1.68 -0.82; Ni 4.20 0.00 -2.09; Ni 1.47 1.71 -4.94; Ni 1.47 -1.71 -4.94; Si 3.17 1.65 -0.82; Si 3.17 -1.65 -0.82; Si 2.41 0.00 1.92; Si -2.68 0.00 1.94; Si -0.12 0.00 -5.49; Si -0.15 -3.33 0.10; Si -0.15 3.33 0.10; Si 0.59 1.69 2.89; Si 0.59 -1.69 2.89", "doubts": ["Some of these results are doubtful; see the notes after them."], "notes_on_the_results": {"doubts": ["Alone, O is in effect an interstitial bound to a vacancy, so part of a binding may be to the vacancy."]}, "run_times": ["a reference's energy against its size, by r²SCAN in VASP, 3 runs (4 to 8 atoms): 200 to 847 s each on 32 vCPUs (AMD EPYC).", "a reference's energy against its size, by PBEsol in VASP (8 atoms): 581 s on 32 vCPUs (AMD EPYC).", "a reference's energy against its size, by RPBE in VASP (8 atoms): 678 s on 32 vCPUs (AMD EPYC).", "a relaxation by r²SCAN at the quick settings, in VASP, 25 runs (96 to 97 atoms): 2,954 to 16,402 s each on 32 vCPUs (AMD EPYC, Intel Xeon).", "the strained host, for its stiffness, by r²SCAN in VASP, 6 runs (8 atoms): 1,081 to 1,292 s each on 32 vCPUs (AMD EPYC).", "tests of the perfect cell for a distortion and a moment, by r²SCAN in VASP (96 atoms): 10,578 s on 32 vCPUs (AMD EPYC).", "a single point by r²SCAN at the final settings, and on a denser mesh with its density held, in VASP, 13 runs (96 to 97 atoms): 3,361 to 17,217 s each on 32 vCPUs (AMD EPYC, Intel Xeon).", "a search with the learned potential PET-MAD, 11 runs: 38 to 209 s each on 8 vCPUs (AMD EPYC, Intel Xeon).", "a single point by PBEsol at the final settings, in VASP, 7 runs (96 atoms): 637 to 2,017 s each on 32 vCPUs (AMD EPYC, Intel Xeon).", "a single point by RPBE at the final settings, in VASP, 7 runs (96 atoms): 925 to 4,101 s each on 32 vCPUs (AMD EPYC, Intel Xeon)."]}